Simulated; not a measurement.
{"material": "Pnnm CaCl₂(010) on P4/nmm BaHI(001)", "family": "junctions of semiconductors and insulators", "design": {"substrate": "BaHI", "film": "CaCl2", "fit": 1}, "method": "One abrupt interface between two stoichiometric slabs in vacuum, at 0 K, with the film strained to the substrate. Each crystal was relaxed beforehand in r²SCAN+rVV10 in VASP. The learned potential PET-MAD ranked its faces and endings, and with D3 chose the arrangement, and but for a ferromagnet set the film's thinning and inner displacements and each slab's far face, which DFT holds as they are. r²SCAN+rVV10 in our DFT code (PAW, 480 eV, dipole correction) relaxed up to 6 Å on each side of the interface, and the same atoms of each slab alone, for up to three pairs of endings. The values are those of the pair with the highest work of separation less what its two cuts cost in the potential. Band edges are those of the unstrained bulk crystals in HSE06, plus any spin–orbit shift from r²SCAN in VASP, lined up by the atoms' potentials in each slab's middle, and followed to the interface along any field there.", "check_against_measurements": {"summary": "The valence offsets were compared with published measurements on 103 pairs, whatever face was measured, and the conduction offsets on 40, many of them derived from measured gaps. They were 0.91 and 0.93 eV off (root mean square). Half of the valence offsets were within 0.38 eV, but 19 missed by over 1 eV, and the worst by 3.9 eV. Sorted afterwards, those with a face that is said to be made neutral by a partly filled plane, or with a warning of a field, did no better than predicting no change, and those with a gap of over 6 eV were about 1.2 eV off. The work and the dipole are unchecked. About a fifth of the library was added after this comparison: most of its magnets, ordered alloys and semimetals, every crystal of over 24 atoms, and those with Pr, Nd or a noble gas.", "properties": {"valence offset": {"bar": "missed, with a mean error in a change of 0.92 eV, against a bar of 0.35 and 1.76 for predicting no change", "least_change_taken_as_resolved": "0.95 eV"}, "conduction offset": {"bar": "missed, with a mean error in a change of 0.70 eV, against a bar of 0.35 and 1.42 for predicting no change", "least_change_taken_as_resolved": "0.95 eV"}}}, "warnings": ["Nothing tests whether the two crystals would react, or whether this interface could be grown. Other faces, endings or oxygen contents can give very different values."], "caution": "Some of these results are doubtful; see the notes after them.", "substrate": {"formula": "BaHI", "space_group": "P4/nmm", "lattice_lengths_A": [4.715, 4.715, 7.7], "face": "(001)", "cells_in_the_ending": 1, "outer_planes_before_relaxing": "I, Ba at 1.3 Å, H₂ at 2.6 Å", "hse06_gap_eV": 3.49, "spin_orbit_coupling_included": true, "bare_ionisation_energy_eV": 6.22, "bare_electron_affinity_eV": 2.72}, "film": {"formula": "CaCl2", "space_group": "Pnnm", "lattice_lengths_A": [6.204, 6.471, 4.142], "face": "(010)", "cells_in_the_ending": 1, "outer_planes_before_relaxing": "Cl, Ca at 1.1 Å, Cl at 2.2 Å", "hse06_gap_eV": 7.04, "spin_orbit_coupling_included": false, "bare_ionisation_energy_eV": 8.9, "bare_electron_affinity_eV": 1.86}, "fit": "5 cells of CaCl₂(010) on 6 of BaHI(001), with [10-2] along [120], in 133.4 Å² and 198 atoms; the film is strained by +2.0% and +1.8% in the plane and −2.4% along its normal", "values": {"valence_offset_eV": -2.47, "conduction_offset_eV": 1.09, "work_of_separation_J_per_m2": 0.16, "shortest_distance_across_A": 3.19, "interface_dipole_eV": 0.22, "alignment": "straddling (type I), with the lower conduction edge in BaHI and the higher valence edge in BaHI"}, "standard_errors": {}, "definitions": {"valence_offset_eV": "The film's valence edge less the substrate's.", "conduction_offset_eV": "The film's conduction edge less the substrate's.", "work_of_separation_J_per_m2": "The energy to part the interface into two relaxed slabs, with the film still strained.", "shortest_distance_across_A": "The shortest distance between an atom of the substrate and one of the film.", "interface_dipole_eV": "How far joining raises the film's levels against the substrate's, from where a common vacuum level puts them."}, "search": ["the learned potential PET-MAD, with D3's dispersion, relaxed 32 placings, and has a work of separation of 0.17 J/m² for this one", "BaHI ends, before relaxing and in one cell of its face, in I, Ba at 1.3 Å, H₂ at 2.6 Å", "CaCl₂ ends, before relaxing and in one cell of its face, in Cl, Ca at 1.1 Å, Cl at 2.2 Å"], "other_endings": [], "bonding": "shortest distance across 3.19 Å (Cl–Ba, the film's atom first); contacts within 1.17 times their covalent radii and 0.7 Å of both atoms' shortest: Cl–Ba 1.5 per nm² at 3.19–3.36 Å, Ca–I 1.5 per nm² at 3.43–3.50 Å", "structure": {"cell_A": [[4.715, 9.429, 0.0], [-9.429, 9.429, 0.0], [0.0, 0.0, 56.0]], "symbols": "I Ba H H Ba I I Ba H H Ba I I Ba H H Ba I I Ba H H Ba I I Ba H H Ba I I Ba H H Ba I I Ba H H Ba I I Ba H H Ba I I Ba H H Ba I I Ba H H Ba I I Ba H H Ba I I Ba H H Ba I I Ba H H Ba I I Ba H H Ba I I Ba H H Ba I I Ba H H Ba I I Ba H H Ba I I Ba H H Ba I Cl Ca Cl Cl Ca Cl Cl Ca Cl Cl Ca Cl Cl Ca Cl Cl Ca Cl Cl Ca Cl Cl Ca Cl Cl Ca Cl Cl Ca Cl Cl Ca Cl Cl Ca Cl Cl Ca Cl Cl Ca Cl Cl Ca Cl Cl Ca Cl Cl Ca Cl Cl Ca Cl Cl Ca Cl Cl Ca Cl Cl Ca Cl Cl Ca Cl Cl Ca Cl Cl Ca Cl Cl Ca Cl Cl Ca Cl Cl Ca Cl Cl Ca Cl Cl Ca Cl Cl Ca Cl", "substrate_atoms": 108, "positions_from_the_learned_potential_A": [[-2.36, 4.71, 7.39], [-4.71, 7.07, 8.8], [0.0, 14.14, 10.1], [-2.36, 7.07, 10.1], [-2.36, 4.72, 11.43], [-4.71, 7.07, 12.69], [-2.36, 4.71, 15.14], [-4.71, 7.07, 16.43], [-4.71, 4.71, 17.77], [-2.36, 7.07, 17.77], [-2.36, 4.71, 19.1], [-4.71, 7.07, 20.39], [-2.36, 4.71, 22.84], [-4.71, 7.05, 24.12], [-4.67, 4.7, 25.49], [-2.42, 7.03, 25.46], [-2.36, 4.7, 26.98], [-4.78, 7.09, 28.23], [-2.36, 9.43, 7.39], [-4.71, 11.79, 8.8], [-4.71, 9.43, 10.1], [-2.36, 11.78, 10.1], [-2.36, 9.43, 11.43], [-4.71, 11.79, 12.69], [-2.36, 9.43, 15.14], [-4.71, 11.79, 16.43], [-4.71, 9.43, 17.77], [-2.36, 11.79, 17.77], [-2.36, 9.43, 19.1], [-4.71, 11.79, 20.39], [-2.36, 9.43, 22.84], [-4.74, 11.81, 24.16], [-4.75, 9.4, 25.42], [-2.31, 11.8, 25.39], [-2.4, 9.44, 26.65], [-4.66, 11.84, 27.93], [-2.36, 14.14, 7.39], [-4.71, 16.5, 8.8], [-4.71, 14.14, 10.1], [-2.36, 16.5, 10.1], [-2.36, 14.15, 11.43], [-4.71, 16.5, 12.69], [-2.36, 14.14, 15.14], [-4.71, 16.5, 16.43], [-4.71, 14.14, 17.77], [-7.07, 7.07, 17.77], [-2.36, 14.14, 19.1], [-4.71, 16.5, 20.39], [-2.36, 14.14, 22.84], [-4.72, 16.5, 24.17], [-4.72, 14.15, 25.4], [-7.04, 7.07, 25.43], [-2.33, 14.14, 26.73], [-4.67, 16.45, 27.91], [-7.07, 9.43, 7.39], [-0.0, 2.36, 8.8], [-4.71, 18.86, 10.1], [-7.08, 11.78, 10.1], [-7.08, 9.43, 11.43], [-0.0, 2.36, 12.69], [-7.07, 9.43, 15.14], [-0.0, 2.36, 16.43], [0.0, 0.0, 17.77], [-7.07, 11.79, 17.77], [-7.07, 9.43, 19.1], [-0.0, 2.36, 20.39], [-7.07, 9.43, 22.84], [0.0, 2.38, 24.13], [-9.4, 9.47, 25.45], [-7.13, 11.8, 25.47], [-7.05, 9.44, 26.79], [0.02, 2.23, 28.34], [2.36, 4.71, 7.39], [-0.0, 7.07, 8.8], [0.0, 4.71, 10.1], [2.35, 7.07, 10.1], [2.35, 4.72, 11.43], [0.0, 7.07, 12.69], [2.36, 4.71, 15.14], [0.0, 7.07, 16.43], [-0.0, 4.71, 17.77], [2.36, 7.07, 17.77], [2.36, 4.71, 19.1], [0.0, 7.07, 20.39], [2.36, 4.71, 22.84], [-0.03, 7.05, 24.19], [-0.04, 4.69, 25.54], [2.32, 7.05, 25.44], [2.32, 4.72, 26.86], [-0.13, 7.26, 28.02], [2.36, 9.43, 7.39], [-0.0, 11.79, 8.8], [0.0, 9.43, 10.1], [2.35, 11.78, 10.1], [2.35, 9.43, 11.43], [-0.0, 11.79, 12.69], [2.36, 9.43, 15.14], [-0.0, 11.79, 16.43], [-0.0, 9.43, 17.77], [-2.36, 2.36, 17.77], [2.36, 9.43, 19.1], [-0.0, 11.79, 20.39], [2.36, 9.43, 22.84], [0.04, 11.8, 24.12], [0.01, 9.45, 25.38], [-2.31, 2.37, 25.49], [2.38, 9.41, 26.71], [0.07, 11.65, 28.04], [-5.87, 6.01, 48.61], [-2.57, 13.53, 47.38], [0.03, 13.06, 46.43], [-3.3, 15.0, 45.24], [0.75, 11.6, 44.26], [-1.76, 11.93, 43.21], [-6.01, 6.27, 42.16], [-2.54, 13.49, 41.1], [-0.02, 13.16, 40.05], [-3.32, 15.04, 39.0], [0.76, 11.6, 37.94], [-1.76, 11.93, 36.89], [-6.01, 6.27, 35.84], [-2.52, 13.48, 34.83], [0.02, 13.12, 33.77], [-3.16, 14.85, 32.54], [0.59, 11.8, 31.49], [-2.02, 11.93, 30.88], [0.73, 2.23, 48.61], [4.03, 9.76, 47.38], [-7.52, 9.29, 46.43], [-1.42, 1.8, 45.24], [-6.79, 7.83, 44.26], [-4.59, 17.58, 43.21], [0.59, 2.5, 42.16], [4.06, 9.71, 41.1], [-7.57, 9.39, 40.05], [-1.44, 1.84, 39.0], [-6.79, 7.83, 37.94], [-4.59, 17.58, 36.89], [0.59, 2.5, 35.84], [4.04, 9.71, 34.74], [-7.48, 9.28, 34.05], [-1.54, 1.86, 32.59], [-6.81, 7.9, 31.89], [-4.63, 17.72, 31.19], [-2.1, 7.89, 48.61], [-3.51, 5.99, 47.38], [-0.92, 5.52, 46.43], [-4.24, 7.46, 45.24], [-0.19, 4.06, 44.26], [-2.71, 4.38, 43.21], [-2.24, 8.16, 42.16], [-3.49, 5.94, 41.1], [-0.97, 5.61, 40.05], [-4.26, 7.5, 39.0], [-0.19, 4.06, 37.94], [-2.71, 4.38, 36.89], [-2.24, 8.16, 35.84], [-3.44, 5.91, 34.79], [-0.93, 5.66, 33.54], [-4.18, 7.29, 32.55], [-0.12, 3.95, 31.5], [-2.54, 4.36, 30.31], [-4.93, 13.55, 48.61], [-6.34, 11.65, 47.38], [-3.75, 11.17, 46.43], [-7.07, 13.12, 45.24], [-3.02, 9.72, 44.26], [-5.54, 10.04, 43.21], [-5.07, 13.82, 42.16], [-6.32, 11.6, 41.1], [-3.79, 11.27, 40.05], [-7.09, 13.16, 39.0], [-3.02, 9.71, 37.94], [-5.54, 10.04, 36.89], [-5.07, 13.82, 35.84], [-6.33, 11.61, 34.89], [-3.76, 11.17, 34.04], [-7.13, 13.16, 32.85], [-3.11, 9.75, 31.92], [-5.58, 9.99, 30.88], [1.67, 9.78, 48.61], [0.26, 7.88, 47.38], [2.85, 7.4, 46.43], [-0.47, 9.34, 45.24], [-5.85, 15.38, 44.26], [1.06, 6.27, 43.21], [1.53, 10.04, 42.16], [0.29, 7.83, 41.1], [2.81, 7.5, 40.05], [-0.49, 9.38, 39.0], [-5.84, 15.37, 37.94], [1.06, 6.27, 36.89], [1.53, 10.04, 35.84], [0.26, 7.85, 34.79], [2.77, 7.4, 33.88], [-0.38, 9.3, 32.46], [-5.73, 15.37, 31.86], [1.91, 5.19, 29.99]], "relaxed_positions_A": [[-2.36, 4.71, 7.39], [-4.71, 7.07, 8.8], [0.0, 14.14, 10.1], [-2.36, 7.07, 10.1], [-2.36, 4.72, 11.43], [-4.71, 7.07, 12.69], [-2.36, 4.71, 15.14], [-4.71, 7.07, 16.43], [-4.71, 4.71, 17.77], [-2.36, 7.07, 17.77], [-2.36, 4.71, 19.1], [-4.71, 7.07, 20.39], [-2.36, 4.71, 22.84], [-4.72, 7.05, 24.1], [-4.67, 4.71, 25.52], [-2.43, 7.03, 25.48], [-2.37, 4.71, 27.0], [-4.82, 7.09, 28.32], [-2.36, 9.43, 7.39], [-4.71, 11.79, 8.8], [-4.71, 9.43, 10.1], [-2.36, 11.78, 10.1], [-2.36, 9.43, 11.43], [-4.71, 11.79, 12.69], [-2.36, 9.43, 15.14], [-4.71, 11.79, 16.43], [-4.71, 9.43, 17.77], [-2.36, 11.79, 17.77], [-2.36, 9.43, 19.1], [-4.71, 11.79, 20.39], [-2.36, 9.43, 22.84], [-4.74, 11.81, 24.16], [-4.76, 9.39, 25.42], [-2.29, 11.81, 25.4], [-2.4, 9.45, 26.64], [-4.66, 11.84, 27.94], [-2.36, 14.14, 7.39], [-4.71, 16.5, 8.8], [-4.71, 14.14, 10.1], [-2.36, 16.5, 10.1], [-2.36, 14.15, 11.43], [-4.71, 16.5, 12.69], [-2.36, 14.14, 15.14], [-4.71, 16.5, 16.43], [-4.71, 14.14, 17.77], [-7.07, 7.07, 17.77], [-2.36, 14.14, 19.1], [-4.71, 16.5, 20.39], [-2.36, 14.14, 22.84], [-4.71, 16.49, 24.16], [-4.72, 14.15, 25.41], [-7.03, 7.07, 25.44], [-2.33, 14.14, 26.73], [-4.67, 16.44, 27.94], [-7.07, 9.43, 7.39], [-0.0, 2.36, 8.8], [-4.71, 18.86, 10.1], [-7.08, 11.78, 10.1], [-7.08, 9.43, 11.43], [0.0, 2.36, 12.69], [-7.07, 9.43, 15.14], [0.0, 2.36, 16.43], [0.0, 0.0, 17.77], [-7.07, 11.79, 17.77], [-7.07, 9.43, 19.1], [0.0, 2.36, 20.39], [-7.07, 9.43, 22.84], [-0.0, 2.38, 24.11], [-9.4, 9.47, 25.47], [-7.14, 11.8, 25.49], [-7.05, 9.44, 26.8], [0.01, 2.23, 28.4], [2.36, 4.71, 7.39], [-0.0, 7.07, 8.8], [0.0, 4.71, 10.1], [2.35, 7.07, 10.1], [2.35, 4.72, 11.43], [0.0, 7.07, 12.69], [2.36, 4.71, 15.14], [0.0, 7.07, 16.43], [0.0, 4.71, 17.77], [2.36, 7.07, 17.77], [2.36, 4.71, 19.1], [0.0, 7.07, 20.39], [2.36, 4.71, 22.84], [-0.03, 7.05, 24.18], [-0.05, 4.69, 25.55], [2.32, 7.05, 25.46], [2.31, 4.72, 26.86], [-0.17, 7.29, 28.07], [2.36, 9.43, 7.39], [-0.0, 11.79, 8.8], [0.0, 9.43, 10.1], [2.35, 11.78, 10.1], [2.35, 9.43, 11.43], [0.0, 11.79, 12.69], [2.36, 9.43, 15.14], [0.0, 11.79, 16.43], [0.0, 9.43, 17.77], [-2.36, 2.36, 17.77], [2.36, 9.43, 19.1], [0.0, 11.79, 20.39], [2.36, 9.43, 22.84], [0.04, 11.8, 24.11], [0.01, 9.46, 25.39], [-2.31, 2.38, 25.5], [2.38, 9.4, 26.72], [0.08, 11.63, 28.08], [-5.86, 5.98, 48.59], [-2.56, 13.51, 47.36], [0.04, 13.04, 46.42], [-3.29, 14.98, 45.22], [0.77, 11.58, 44.24], [-1.75, 11.91, 43.19], [-6.0, 6.25, 42.14], [-2.53, 13.46, 41.09], [-0.01, 13.14, 40.03], [-3.31, 15.02, 38.98], [0.77, 11.58, 37.93], [-1.75, 11.91, 36.87], [-6.0, 6.25, 35.82], [-2.51, 13.46, 34.79], [0.04, 13.11, 33.76], [-3.16, 14.87, 32.54], [0.61, 11.81, 31.46], [-2.03, 11.97, 30.9], [0.74, 2.21, 48.59], [4.05, 9.74, 47.36], [-7.5, 9.27, 46.42], [-1.4, 1.78, 45.22], [-6.78, 7.81, 44.24], [-4.58, 17.56, 43.19], [0.61, 2.48, 42.14], [4.07, 9.69, 41.09], [-7.55, 9.36, 40.03], [-1.42, 1.82, 38.98], [-6.77, 7.81, 37.93], [-4.58, 17.56, 36.87], [0.61, 2.48, 35.82], [4.06, 9.69, 34.69], [-7.46, 9.25, 34.03], [-1.54, 1.86, 32.57], [-6.79, 7.89, 31.85], [-4.62, 17.76, 31.22], [-2.09, 7.87, 48.59], [-3.5, 5.97, 47.36], [-0.9, 5.5, 46.42], [-4.23, 7.44, 45.22], [-0.18, 4.04, 44.24], [-2.69, 4.36, 43.19], [-2.22, 8.14, 42.14], [-3.47, 5.92, 41.09], [-0.95, 5.59, 40.03], [-4.25, 7.48, 38.98], [-0.17, 4.03, 37.93], [-2.69, 4.36, 36.87], [-2.22, 8.14, 35.82], [-3.42, 5.89, 34.76], [-0.91, 5.63, 33.53], [-4.17, 7.31, 32.56], [-0.1, 3.92, 31.46], [-2.54, 4.4, 30.34], [-4.92, 13.53, 48.59], [-6.33, 11.63, 47.36], [-3.73, 11.15, 46.42], [-7.06, 13.09, 45.22], [-3.0, 9.7, 44.24], [-5.52, 10.02, 43.19], [-5.05, 13.79, 42.14], [-6.3, 11.58, 41.09], [-3.78, 11.25, 40.03], [-7.08, 13.13, 38.98], [-3.0, 9.69, 37.93], [-5.52, 10.02, 36.87], [-5.05, 13.79, 35.82], [-6.31, 11.59, 34.85], [-3.74, 11.14, 34.01], [-7.11, 13.16, 32.84], [-3.09, 9.75, 31.87], [-5.59, 10.03, 30.89], [1.68, 9.76, 48.59], [0.27, 7.86, 47.36], [2.87, 7.38, 46.42], [-0.46, 9.32, 45.22], [-5.83, 15.35, 44.24], [1.08, 6.25, 43.19], [1.55, 10.02, 42.14], [0.3, 7.81, 41.09], [2.82, 7.48, 40.03], [-0.48, 9.36, 38.98], [-5.83, 15.35, 37.93], [1.08, 6.25, 36.87], [1.55, 10.02, 35.82], [0.26, 7.83, 34.75], [2.77, 7.37, 33.87], [-0.38, 9.31, 32.45], [-5.72, 15.38, 31.82], [1.91, 5.2, 29.99]], "largest_force_eV_per_A": 0.055}, "notes_on_the_results": {"warnings": ["The interface has rearranged, moving an atom of Cl in CaCl₂ by 1.5 Å. The work includes that, and another search could end elsewhere."]}, "run_times": ["structure search with the learned potential PET-MAD and D3 (198 atoms): 218 s on 16 vCPUs (AMD EPYC).", "r²SCAN+rVV10 potentials and edges of a bulk crystal in our DFT code, 2 runs (6 atoms): 4 to 5 s each on 16 vCPUs (AMD EPYC, Intel Xeon).", "HSE06 band edges of a bulk crystal in our DFT code, 2 runs (6 atoms): 8 s each on 16 vCPUs (AMD EPYC).", "r²SCAN+rVV10 relaxation of a slab in our DFT code, 3 runs (90 to 198 atoms): 37 to 541 s each on 16 vCPUs (AMD EPYC).", "r²SCAN+rVV10 single point of a slab in our DFT code, 3 runs (90 to 198 atoms): 30 to 241 s each on 16 vCPUs (AMD EPYC, Intel Xeon)."]}